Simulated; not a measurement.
{"material": "P2₁/m Bi₂In₄S₉(100) on R-3m NaLuS₂(10-14)", "family": "junctions of semiconductors and insulators", "design": {"substrate": "NaLuS2", "film": "Bi2In4S9", "fit": 1}, "method": "One abrupt interface between two stoichiometric slabs in vacuum, at 0 K, with the film strained to the substrate. Indices are on the axes of each space group's standard setting. Each crystal was relaxed beforehand in r²SCAN+rVV10 in VASP. The learned potential PET-MAD ranked its faces and endings, and with D3 chose the arrangement, and but for magnetic metals and some other magnets set the film's thinning and inner displacements and each slab's far face, which DFT holds as they are. r²SCAN+rVV10 in our DFT code (PAW, 480 eV, dipole correction) relaxed up to 6 Å on each side of the interface, and the same atoms of each slab alone, for up to three pairs of endings. The values are those of the pair with the highest work of separation less the cost of its two cuts, which is the potential's less what the bare slabs gain in DFT. Band edges are those of the unstrained bulk crystals in HSE06, plus any spin–orbit shift from r²SCAN in VASP, lined up by the atoms' potentials in each slab's middle, and followed to the interface along any field there.", "check_against_measurements": {"summary": "The valence offsets were compared with published measurements on 103 pairs, whatever face was measured, and the conduction offsets on 40, many of them derived from measured gaps. They were 0.91 and 0.93 eV off (root mean square). Half of the valence offsets were within 0.38 eV, but 19 missed by over 1 eV, and the worst by 3.9 eV. Sorted afterwards, those with a face that is said to be made neutral by a partly filled plane, or with a warning of a field, did no better than predicting no change, and those with a gap of over 6 eV were about 1.2 eV off. The work and the dipole are unchecked. About a fifth of the library was added after this comparison: most of its magnets, ordered alloys and semimetals, every crystal of over 24 atoms, and those with Pr, Nd or a noble gas.", "properties": {"valence offset": {"bar": "missed, with a mean error in a change of 0.92 eV, against a bar of 0.35 and 1.76 for predicting no change", "least_change_taken_as_resolved": "0.95 eV"}, "conduction offset": {"bar": "missed, with a mean error in a change of 0.70 eV, against a bar of 0.35 and 1.42 for predicting no change", "least_change_taken_as_resolved": "0.95 eV"}}}, "warnings": ["The 4f electrons of Lu are held in the core, as for a trivalent atom, by pslibrary's PAW files with an added f projector that was set by agreement with VASP.", "Only those faces of Bi₂In₄S₉ that have small cells were tried, so it may have one of lower energy.", "Nothing tests how far the two crystals would react in time, or whether this interface could be grown. Other faces, endings or oxygen contents can give very different values."], "caution": "Some of these results are doubtful; see the notes after them.", "substrate": {"formula": "NaLuS2", "space_group": "R-3m", "lattice_lengths_A": [3.865, 3.865, 19.616], "face": "(10-14)", "cells_in_the_ending": 1, "outer_planes_before_relaxing": "NaLuS₂, NaLuS₂ at 2.9 Å", "on_the_relaxed_bare_face": "each element's outermost atom lies at a depth of 0.0 Å for S, 0.1 Å for Na and 0.3 Å for Lu", "hse06_gap_eV": 3.25, "r2scan_rvv10_gap_without_spin_orbit_coupling_eV": 2.73, "spin_orbit_coupling_included": true, "bare_ionisation_energy_eV": 5.74, "bare_electron_affinity_eV": 2.5}, "film": {"formula": "Bi2In4S9", "space_group": "P2_1/m", "lattice_lengths_A": [11.127, 3.925, 16.244], "face": "(100)", "cells_in_the_ending": 1, "outer_planes_before_relaxing": "S₂, In₂ at 1.4 Å, S at 2.4 Å, S at 2.9 Å (the cut goes through a plane of S₃, and leaves it partly filled, with S₂)", "on_the_relaxed_bare_face": "each element's outermost atom lies at a depth of 0.0 Å for S, 1.0 Å for In and 5.3 Å for Bi", "note": "The lattice lengths are the unstrained crystal's, and the bare levels the strained film's.", "hse06_gap_eV": 2.3, "r2scan_rvv10_gap_without_spin_orbit_coupling_eV": 2.06, "spin_orbit_coupling_included": true, "bare_ionisation_energy_eV": 7.5, "bare_electron_affinity_eV": 5.2}, "fit": "1 cell of Bi₂In₄S₉(100) on 2 of NaLuS₂(10-14), with [010] along [1-210], in 61.2 Å² and 116 atoms; the film is strained by −1.5% and −2.5% in the plane and +1.7% along its normal", "values": {"valence_offset_eV": -1.1, "conduction_offset_eV": -2.05, "work_of_separation_J_per_m2": 0.42, "shortest_distance_across_A": 2.62, "interface_dipole_eV": 0.66, "alignment": "staggered (type II), with the lower conduction edge in Bi₂In₄S₉ and the higher valence edge in NaLuS₂"}, "standard_errors": {}, "definitions": {"valence_offset_eV": "The film's valence edge less the substrate's.", "conduction_offset_eV": "The film's conduction edge less the substrate's.", "work_of_separation_J_per_m2": "The energy to part the interface into two relaxed slabs, with the film still strained.", "shortest_distance_across_A": "The shortest distance between an atom of the substrate and one of the film.", "interface_dipole_eV": "How far joining raises the film's levels against the substrate's, from where a common vacuum level puts them."}, "search": ["the learned potential PET-MAD, with D3's dispersion, relaxed 32 placings, and has a work of separation of 0.47 J/m² for this one", "NaLuS₂ ends, before relaxing and in one cell of its face, in NaLuS₂, NaLuS₂ at 2.9 Å", "Bi₂In₄S₉ ends, before relaxing and in one cell of its face, in S₂, In₂ at 1.4 Å, S at 2.4 Å, S at 2.9 Å (the cut goes through a plane of S₃, and leaves it partly filled, with S₂)"], "other_endings": [], "bonding": "shortest distance across 2.62 Å (In–S, the film's atom first); contacts within 1.17 times their covalent radii and 0.7 Å of both atoms' shortest: In–S 1.6 per nm² at 2.62 Å, S–Lu 1.6 per nm² at 2.78 Å, S–Na 1.6 per nm² at 2.87 Å", "structure": {"cell_A": [[3.865, 0.0, 0.0], [0.0, 15.833, 0.0], [0.0, 0.0, 57.6]], "symbols": "S Na Lu S S Na Lu S S Na Lu S S Na Lu S S Na Lu S S Na Lu S S Na Lu S S Na Lu S S Na Lu S S Na Lu S S Na Lu S S Na Lu S S Na Lu S S Na Lu S S S In In S S S In S In Bi Bi S S S S S S Bi Bi In S In S S S S S In In In In S S S S S In S In Bi Bi S S S S S S Bi Bi In S In S S S In In S S", "substrate_atoms": 56, "positions_from_the_learned_potential_A": [[1.94, 6.63, 6.91], [0.0, 4.53, 7.03], [0.0, 0.44, 7.24], [1.93, 2.33, 7.14], [0.0, 0.58, 9.81], [1.93, 6.38, 9.79], [1.93, 2.47, 9.81], [0.0, 4.3, 9.91], [1.93, 2.48, 12.5], [3.86, 0.37, 12.59], [3.86, 4.33, 12.59], [1.93, 6.18, 12.68], [3.86, 4.36, 15.27], [1.93, 2.26, 15.36], [1.93, 6.21, 15.36], [3.86, 0.15, 15.45], [1.93, 6.25, 18.03], [3.86, 4.14, 18.12], [3.86, 0.18, 18.12], [1.93, 2.03, 18.21], [0.0, 0.2, 20.8], [1.93, 6.06, 20.94], [1.94, 2.05, 20.91], [0.01, 3.93, 20.91], [1.95, 2.2, 23.53], [3.86, 0.03, 23.73], [0.0, 4.06, 23.49], [1.93, 5.78, 23.8], [1.94, 14.55, 6.91], [0.0, 12.44, 7.03], [0.0, 8.36, 7.24], [1.93, 10.25, 7.14], [0.0, 8.5, 9.81], [1.93, 14.3, 9.79], [1.93, 10.38, 9.81], [0.0, 12.22, 9.91], [1.93, 10.39, 12.5], [3.86, 8.29, 12.59], [3.86, 12.24, 12.59], [1.93, 14.09, 12.68], [3.86, 12.28, 15.27], [1.93, 10.17, 15.36], [1.93, 14.13, 15.36], [3.86, 8.06, 15.45], [1.93, 14.17, 18.03], [3.86, 12.06, 18.12], [3.86, 8.1, 18.12], [1.93, 9.95, 18.21], [3.86, 8.12, 20.78], [1.93, 13.91, 20.95], [1.93, 9.97, 20.92], [3.86, 11.82, 20.97], [1.93, 9.96, 23.56], [3.86, 7.85, 23.72], [3.86, 11.81, 23.67], [1.94, 13.65, 23.77], [0.76, 13.84, 50.3], [2.69, 10.1, 50.69], [0.76, 9.48, 49.26], [2.69, 12.5, 49.69], [0.76, 7.12, 48.58], [0.76, 11.5, 47.82], [2.69, 4.21, 46.93], [2.69, 6.78, 46.93], [2.69, 8.94, 45.6], [0.76, 10.53, 45.5], [0.76, 14.61, 45.39], [0.75, 3.82, 45.09], [2.69, 12.4, 44.93], [2.69, 0.57, 45.03], [0.76, 6.39, 44.92], [2.69, 4.44, 42.91], [0.76, 10.25, 42.83], [0.76, 14.31, 42.8], [2.7, 7.02, 42.76], [2.69, 12.01, 42.33], [2.69, 0.27, 42.31], [0.76, 1.87, 42.22], [0.76, 3.99, 40.91], [0.76, 6.55, 40.91], [2.69, 15.6, 39.76], [0.76, 12.32, 39.71], [2.69, 9.22, 39.68], [2.69, 3.86, 39.25], [0.76, 8.31, 38.45], [0.76, 14.48, 38.35], [2.69, 11.39, 38.17], [2.69, 1.73, 38.09], [0.76, 6.18, 37.29], [0.76, 0.83, 36.85], [2.69, 13.55, 36.81], [0.76, 10.27, 36.77], [2.69, 3.49, 35.63], [2.69, 6.05, 35.63], [2.69, 8.16, 34.3], [0.76, 9.77, 34.22], [0.76, 13.87, 34.19], [0.75, 3.02, 33.79], [2.69, 11.55, 33.73], [2.69, 15.63, 33.7], [0.76, 5.59, 33.63], [2.71, 3.6, 31.59], [0.75, 9.45, 31.48], [0.72, 13.43, 31.63], [2.72, 6.21, 31.49], [2.68, 11.24, 31.12], [2.58, 15.22, 31.06], [0.68, 0.93, 30.42], [0.95, 3.39, 29.57], [0.8, 5.93, 29.63], [2.9, 14.02, 28.82], [2.91, 2.94, 27.95], [1.78, 13.36, 26.5], [3.29, 0.46, 27.87], [1.28, 0.04, 26.29], [3.76, 11.79, 26.38]], "relaxed_positions_A": [[1.94, 6.63, 6.91], [0.0, 4.53, 7.03], [0.0, 0.44, 7.24], [1.93, 2.33, 7.14], [0.0, 0.58, 9.81], [1.93, 6.38, 9.79], [1.93, 2.47, 9.81], [0.0, 4.3, 9.91], [1.93, 2.48, 12.5], [3.86, 0.37, 12.59], [3.86, 4.33, 12.59], [1.93, 6.18, 12.68], [3.86, 4.36, 15.27], [1.93, 2.26, 15.36], [1.93, 6.21, 15.36], [3.86, 0.15, 15.45], [1.93, 6.25, 18.03], [3.86, 4.14, 18.12], [3.86, 0.18, 18.12], [1.93, 2.03, 18.21], [0.01, 0.22, 20.8], [1.94, 6.06, 20.92], [1.94, 2.06, 20.88], [0.01, 3.93, 20.9], [1.96, 2.2, 23.53], [3.86, 0.07, 23.62], [0.01, 4.06, 23.47], [1.95, 5.77, 23.81], [1.94, 14.55, 6.91], [0.0, 12.44, 7.03], [0.0, 8.36, 7.24], [1.93, 10.25, 7.14], [0.0, 8.5, 9.81], [1.93, 14.3, 9.79], [1.93, 10.38, 9.81], [0.0, 12.22, 9.91], [1.93, 10.39, 12.5], [3.86, 8.29, 12.59], [3.86, 12.24, 12.59], [1.93, 14.09, 12.68], [3.86, 12.28, 15.27], [1.93, 10.17, 15.36], [1.93, 14.13, 15.36], [3.86, 8.06, 15.45], [1.93, 14.17, 18.03], [3.86, 12.06, 18.12], [3.86, 8.1, 18.12], [1.93, 9.95, 18.21], [3.86, 8.13, 20.8], [1.93, 13.92, 20.88], [1.93, 9.96, 20.89], [3.86, 11.82, 20.99], [1.92, 9.97, 23.57], [3.87, 7.83, 23.73], [3.85, 11.77, 23.65], [1.93, 13.65, 23.76], [0.78, 13.84, 50.39], [2.72, 10.11, 50.78], [0.79, 9.48, 49.35], [2.71, 12.51, 49.78], [0.78, 7.12, 48.67], [0.78, 11.5, 47.91], [2.71, 4.21, 47.02], [2.72, 6.78, 47.02], [2.71, 8.95, 45.69], [0.78, 10.53, 45.59], [0.78, 14.61, 45.48], [0.78, 3.83, 45.18], [2.72, 12.41, 45.02], [2.71, 0.57, 45.12], [0.78, 6.39, 45.01], [2.71, 4.45, 43.0], [0.78, 10.25, 42.92], [0.79, 14.31, 42.89], [2.72, 7.02, 42.85], [2.72, 12.01, 42.42], [2.72, 0.27, 42.4], [0.78, 1.88, 42.31], [0.78, 3.99, 41.0], [0.78, 6.55, 41.0], [2.72, 15.6, 39.85], [0.78, 12.32, 39.8], [2.71, 9.22, 39.77], [2.72, 3.86, 39.34], [0.78, 8.31, 38.54], [0.78, 14.48, 38.44], [2.72, 11.39, 38.26], [2.71, 1.73, 38.18], [0.78, 6.18, 37.38], [0.78, 0.83, 36.94], [2.72, 13.55, 36.9], [0.78, 10.27, 36.86], [2.71, 3.49, 35.72], [2.72, 6.06, 35.72], [2.71, 8.16, 34.39], [0.78, 9.77, 34.31], [0.78, 13.87, 34.28], [0.78, 3.02, 33.88], [2.71, 11.56, 33.82], [2.71, 15.64, 33.79], [0.78, 5.59, 33.72], [2.73, 3.63, 31.7], [0.77, 9.46, 31.59], [0.76, 13.43, 31.72], [2.75, 6.21, 31.54], [2.71, 11.26, 31.22], [2.63, 15.26, 31.11], [0.73, 1.01, 30.78], [0.94, 3.32, 29.68], [0.82, 5.89, 29.7], [2.84, 14.13, 28.88], [2.89, 2.93, 28.06], [1.75, 13.39, 26.36], [3.14, 0.47, 27.79], [1.16, 0.07, 26.25], [3.72, 11.84, 26.43]], "largest_force_eV_per_A": 0.037}, "notes_on_the_results": {"known_limit": "Where our DFT code holds a lanthanide's 4f shell in the core, it uses pslibrary's PAW files with an added f projector. That projector was set by agreement with VASP, so a repeat in VASP isn't wholly independent. Bi₂In₄S₉'s gap here, which adds spin–orbit shifts from r²SCAN in VASP to HSE06's edges at a set of k-points, is probably wider than HSE06's own. ", "warnings": ["Bi₂In₄S₉'s bare levels, and so the dipole, are those of its partly filled plane, and may be far from a real surface's. So may the line-up, where the crystals hardly bond.", "The joined cell has rearranged, moving an atom of S in Bi₂In₄S₉ by 1.6 Å, and another search could end elsewhere."]}, "run_times": ["structure search with the learned potential PET-MAD and D3 (116 atoms): 279 s on 16 vCPUs (AMD EPYC).", "r²SCAN+rVV10 potentials and edges of a bulk crystal in our DFT code (4 atoms): 4 s on 16 vCPUs (AMD EPYC).", "HSE06 band edges of a bulk crystal in our DFT code (4 atoms): 17 s on 16 vCPUs (AMD EPYC).", "r²SCAN+rVV10 potentials and edges of a bulk crystal in our DFT code (30 atoms): 28 s on 16 vCPUs (AMD EPYC).", "HSE06 band edges of a bulk crystal in our DFT code (30 atoms): 12 s on 60 vCPUs (AMD EPYC).", "r²SCAN+rVV10 relaxation of a slab in our DFT code, 2 runs (56 to 116 atoms): 122 to 4,717 s each on 16 vCPUs (Intel Xeon).", "r²SCAN+rVV10 single point of a slab in our DFT code, 2 runs (56 to 116 atoms): 69 to 463 s each on 16 vCPUs (Intel Xeon).", "r²SCAN+rVV10 relaxation of a slab in our DFT code (60 atoms): 74 s on 16 vCPUs (Intel Xeon).", "r²SCAN+rVV10 single point of a slab in our DFT code (60 atoms): 65 s on 16 vCPUs (Intel Xeon)."]}